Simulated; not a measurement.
{"formula": "FrRb4I5", "space_group": "R-3m", "property": "effective masses", "method": {"name": "r²SCAN+rVV10 without spin–orbit coupling or phonons, as the bare bands' conductivity masses, averaged over each edge's carriers at 300 K", "program": "The DFT code and BoltzTraP2 26.3.1"}, "notes": ["A carrier's mass is the harmonic mean over directions.", "The distance to the next band is the least at one k-point, among the states within 0.1 eV of the edge.", "Spin–orbit coupling on its heavy atoms can change the masses markedly.", "The remaining notes are on the crystal's structure and ground state.", "Nearly all the compounds of Fr from which the hull is built are copies of like elements' compounds, so a missing competing phase is likelier than usual.", "The gap of a halide in r²SCAN+rVV10 is typically 25 to 35% too narrow, by our tests.", "With spin–orbit coupling a gap in r²SCAN+rVV10 is usually too narrow, so it needn't be nearer the real one than the gap without."], "caution": "Some of these results are doubtful; see the notes after them.", "values": {"electron_mass_mₑ": 0.38, "electron_masses_by_direction_mₑ": {"in the ab plane": 0.36, "along c": 0.45}, "electron_density_of_states_mass_mₑ": 0.37, "effective_density_of_conduction_states_at_300_K_per_cm3": 5.6e+18, "conduction_bottom_at": "Γ", "distance_to_the_next_conduction_band_eV": 0.37, "hole_mass_mₑ": 3.6, "hole_masses_by_direction_mₑ": {"in the ab plane": 3.0, "along c": 5.4}, "hole_density_of_states_mass_mₑ": 4.3, "effective_density_of_valence_states_at_300_K_per_cm3": 2.2e+20, "valence_top_at": "Γ", "distance_to_the_next_valence_band_eV": 0.0}, "structure": {"cell": {"a": 5.22, "c": 64.474}, "sites": [["Fr", "3a", 0, 0, 0], ["Rb", "6c", 0, 0, 0.1989], ["Rb", "6c", 0, 0, 0.4033], ["I", "3b", 0, 0, 0.5], ["I", "6c", 0, 0, 0.1022], ["I", "6c", 0, 0, 0.2955]], "relaxed_in": "r²SCAN+rVV10", "starting_structure": "a guess, made by putting other elements into another crystal's structure, with its cell estimated from like compounds, by learned potentials and a fit to DFT's volumes"}, "ground_state": {"method": "r²SCAN+rVV10", "program": "dft", "energy_above_hull_meV_per_atom": 13, "magnetic_order": "none"}, "notes_on_the_results": {"on_the_method": {"known_error": "We have no test on bands as narrow as its holes', whose masses depend strongly on the functional, and whose real carriers often hop as small polarons, while in our tests the electrons' masses of 12 semiconductors were 8% off HSE06's."}}, "run_times": {"this_property": ["r²SCAN+rVV10 single point with band energies, 2 runs (10 atoms, 25 k-points): 37 s (bands at 20 k-points) and 46 s (bands at 3 k-points) on 4 vCPUs (Intel Xeon).", "r²SCAN+rVV10 single point with band energies, 4 runs (10 atoms, 25 k-points): from 14 s (bands at 70 k-points) to 1.7 min (bands at 320 k-points) on 16 vCPUs, summing to 2.9 min.", "BoltzTraP2, band interpolation and Boltzmann transport (10 atoms, 15 bands, 128 irreducible k-points): 12 s on 4 vCPUs (Intel Xeon).", "Together these used 52 vCPU-minutes."]}}